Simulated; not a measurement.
{"material": "I4/mcm RbN₃(112) on P4/nmm LaOBr(001)", "family": "junctions of semiconductors and insulators", "design": {"substrate": "LaOBr", "film": "RbN3", "fit": 1}, "method": "One abrupt interface between two stoichiometric slabs in vacuum, at 0 K, with the film strained to the substrate. Indices are on the axes of each space group's standard setting. Each crystal was relaxed beforehand in r²SCAN+rVV10 in VASP. The learned potential PET-MAD ranked its faces and endings, and with D3 chose the arrangement, and but for magnetic metals and some other magnets set the film's thinning and inner displacements and each slab's far face, which DFT holds as they are. r²SCAN+rVV10 in our DFT code (PAW, 480 eV, dipole correction) relaxed up to 6 Å on each side of the interface, and the same atoms of each slab alone, for up to three pairs of endings. The values are those of the pair with the highest work of separation less the cost of its two cuts, which is the potential's less what the bare slabs gain in DFT. Band edges are those of the unstrained bulk crystals in HSE06, plus any spin–orbit shift from r²SCAN in VASP, lined up by the atoms' potentials in each slab's middle, and followed to the interface along any field there.", "check_against_measurements": {"summary": "The valence offsets were compared with published measurements on 103 pairs, whatever face was measured, and the conduction offsets on 40, many of them derived from measured gaps. They were 0.91 and 0.93 eV off (root mean square). Half of the valence offsets were within 0.38 eV, but 19 missed by over 1 eV, and the worst by 3.9 eV. Sorted afterwards, those with a face that is said to be made neutral by a partly filled plane, or with a warning of a field, did no better than predicting no change, and those with a gap of over 6 eV were about 1.2 eV off. The work and the dipole are unchecked. About a fifth of the library was added after this comparison: most of its magnets, ordered alloys and semimetals, every crystal of over 24 atoms, and those with Pr, Nd or a noble gas.", "properties": {"valence offset": {"bar": "missed, with a mean error in a change of 0.92 eV, against a bar of 0.35 and 1.76 for predicting no change", "least_change_taken_as_resolved": "0.95 eV"}, "conduction offset": {"bar": "missed, with a mean error in a change of 0.70 eV, against a bar of 0.35 and 1.42 for predicting no change", "least_change_taken_as_resolved": "0.95 eV"}}}, "warnings": ["Nothing tests how far the two crystals would react in time, or whether this interface could be grown. Other faces, endings or oxygen contents can give very different values."], "caution": "Some of these results are doubtful; see the notes after them.", "substrate": {"formula": "LaOBr", "space_group": "P4/nmm", "lattice_lengths_A": [4.143, 4.143, 7.401], "face": "(001)", "cells_in_the_ending": 1, "outer_planes_before_relaxing": "Br, La at 1.5 Å, O₂ at 2.7 Å", "on_the_relaxed_bare_face": "each element's outermost atom lies at a depth of 0.0 Å for Br, 1.6 Å for La and 2.8 Å for O", "hse06_gap_eV": 5.02, "r2scan_rvv10_gap_without_spin_orbit_coupling_eV": 4.18, "spin_orbit_coupling_included": true, "bare_ionisation_energy_eV": 7.65, "bare_electron_affinity_eV": 2.63}, "film": {"formula": "RbN3", "space_group": "I4/mcm", "lattice_lengths_A": [6.255, 6.255, 7.357], "face": "(112)", "cells_in_the_ending": 1, "outer_planes_before_relaxing": "N, Rb₂N₄ at 0.8 Å, N at 1.5 Å, N at 2.8 Å", "on_the_relaxed_bare_face": "each element's outermost atom lies at a depth of 0.0 Å for N and 0.4 Å for Rb", "note": "The lattice lengths are the unstrained crystal's, and the bare levels the strained film's.", "hse06_gap_eV": 5.56, "r2scan_rvv10_gap_without_spin_orbit_coupling_eV": 4.67, "spin_orbit_coupling_included": true, "bare_ionisation_energy_eV": 5.41, "bare_electron_affinity_eV": -0.15}, "fit": "2 cells of RbN₃(112) on 6 of LaOBr(001), with [11-1] along [110], in 103.0 Å² and 220 atoms; the film is strained by +1.8% and −0.6% in the plane and +0.1% along its normal", "values": {"valence_offset_eV": 1.38, "conduction_offset_eV": 1.91, "work_of_separation_J_per_m2": 0.27, "shortest_distance_across_A": 2.75, "interface_dipole_eV": -0.87, "alignment": "staggered (type II), with the lower conduction edge in LaOBr and the higher valence edge in RbN₃"}, "standard_errors": {}, "definitions": {"valence_offset_eV": "The film's valence edge less the substrate's.", "conduction_offset_eV": "The film's conduction edge less the substrate's.", "work_of_separation_J_per_m2": "The energy to part the interface into two relaxed slabs, with the film still strained.", "shortest_distance_across_A": "The shortest distance between an atom of the substrate and one of the film.", "interface_dipole_eV": "How far joining raises the film's levels against the substrate's, from where a common vacuum level puts them."}, "search": ["the learned potential PET-MAD, with D3's dispersion, relaxed 32 placings, and has a work of separation of 0.33 J/m² for this one", "LaOBr ends, before relaxing and in one cell of its face, in Br, La at 1.5 Å, O₂ at 2.7 Å", "RbN₃ ends, before relaxing and in one cell of its face, in N, Rb₂N₄ at 0.8 Å, N at 1.5 Å, N at 2.8 Å"], "other_endings": [], "bonding": "shortest distance across 2.75 Å (N–La, the film's atom first); contacts within 1.17 times their covalent radii and 0.7 Å of both atoms' shortest: N–La 1.0 per nm² at 2.75 Å, Rb–Br 5.8 per nm² at 3.40–3.77 Å", "structure": {"cell_A": [[4.143, 4.143, 0.0], [-12.43, 12.43, 0.0], [0.0, 0.0, 53.76]], "symbols": "Br La O O La Br Br La O O La Br Br La O O La Br Br La O O La Br Br La O O La Br Br La O O La Br Br La O O La Br Br La O O La Br Br La O O La Br Br La O O La Br Br La O O La Br Br La O O La Br Br La O O La Br Br La O O La Br Br La O O La Br Br La O O La Br Br La O O La Br Br La O O La Br N Rb Rb N N N N N N Rb Rb N N N N N N Rb Rb N N N N N N Rb Rb N N N N N N Rb Rb N N N N N N Rb Rb N N N N N N Rb Rb N N N N N N Rb Rb N N N N N N Rb Rb N N N N N N Rb Rb N N N N N N Rb Rb N N N N N N Rb Rb N N N N N N Rb Rb N N N N N N Rb Rb N N N N N", "substrate_atoms": 108, "positions_from_the_learned_potential_A": [[-6.22, 8.29, 6.51], [-8.28, 10.36, 8.1], [-8.28, 8.29, 9.29], [-6.21, 10.36, 9.29], [-6.21, 8.29, 10.49], [-8.29, 10.36, 11.98], [-6.21, 8.29, 14.01], [-8.29, 10.36, 15.5], [-8.29, 8.29, 16.7], [-6.21, 10.36, 16.7], [-6.21, 8.29, 17.89], [-8.29, 10.36, 19.39], [-6.21, 8.29, 21.41], [-8.3, 10.35, 22.99], [-4.14, 12.41, 24.17], [-6.21, 10.34, 24.18], [-6.19, 8.25, 25.31], [-8.35, 10.28, 26.86], [-6.22, 12.43, 6.51], [-8.28, 14.5, 8.1], [-8.28, 12.43, 9.29], [-10.35, 10.36, 9.29], [-6.21, 12.43, 10.49], [-8.29, 14.5, 11.98], [-6.21, 12.43, 14.01], [-8.29, 14.5, 15.5], [-8.29, 12.43, 16.7], [-10.36, 10.36, 16.7], [-6.21, 12.43, 17.89], [-8.29, 14.5, 19.39], [-6.21, 12.43, 21.41], [-8.26, 14.47, 22.93], [-8.3, 12.43, 24.19], [-6.23, 14.5, 24.18], [-6.23, 12.41, 25.45], [-8.4, 14.67, 26.91], [-2.07, 4.15, 6.51], [-4.14, 6.22, 8.1], [-4.14, 4.15, 9.29], [-2.07, 6.22, 9.29], [-2.07, 4.15, 10.49], [-4.14, 6.21, 11.98], [-2.07, 4.14, 14.01], [-4.14, 6.21, 15.5], [-4.14, 4.14, 16.7], [-2.07, 6.21, 16.7], [-2.07, 4.14, 17.89], [-4.14, 6.21, 19.39], [-2.07, 4.14, 21.41], [-4.15, 6.23, 22.85], [-4.13, 4.14, 24.03], [-2.05, 6.22, 24.04], [-2.07, 4.15, 25.2], [-4.04, 6.14, 26.79], [-2.07, 8.29, 6.51], [-4.14, 10.36, 8.1], [-4.14, 8.29, 9.29], [-6.21, 6.22, 9.29], [-2.07, 8.29, 10.49], [-4.14, 10.36, 11.98], [-2.07, 8.29, 14.01], [-4.14, 10.36, 15.5], [-4.14, 8.29, 16.7], [-6.21, 6.21, 16.7], [-2.07, 8.29, 17.89], [-4.14, 10.36, 19.39], [-2.07, 8.29, 21.41], [-4.17, 10.38, 22.92], [-4.14, 8.28, 24.09], [-6.2, 6.22, 24.08], [-2.04, 8.27, 25.22], [-3.97, 10.23, 26.92], [-10.36, 12.43, 6.51], [0.0, 2.07, 8.1], [-12.42, 12.43, 9.29], [-10.35, 14.5, 9.29], [-10.36, 12.43, 10.49], [0.0, 2.07, 11.98], [-10.36, 12.43, 14.01], [0.0, 2.07, 15.5], [0.0, 0.0, 16.7], [2.07, 2.07, 16.7], [-10.36, 12.43, 17.89], [0.0, 2.07, 19.39], [-10.36, 12.43, 21.41], [0.02, 2.07, 22.85], [0.01, 0.01, 24.09], [-10.36, 14.5, 24.1], [-10.39, 12.46, 25.32], [-0.09, 2.19, 26.77], [2.07, 4.15, 6.51], [0.0, 6.22, 8.1], [0.01, 4.15, 9.29], [-2.07, 2.07, 9.29], [2.07, 4.15, 10.49], [0.0, 6.21, 11.98], [2.07, 4.14, 14.01], [0.0, 6.21, 15.5], [0.0, 4.14, 16.7], [-2.07, 2.07, 16.7], [2.07, 4.14, 17.89], [0.0, 6.21, 19.39], [2.07, 4.14, 21.41], [0.01, 6.22, 22.81], [0.01, 4.16, 24.04], [-2.07, 2.08, 24.03], [2.06, 4.18, 25.22], [0.05, 6.27, 26.89], [-11.49, 13.28, 47.25], [-2.43, 6.84, 46.89], [0.74, 3.7, 46.87], [-12.22, 12.54, 46.72], [-2.89, 3.21, 46.81], [-3.73, 4.03, 46.86], [-2.05, 2.39, 46.76], [-8.81, 15.94, 46.17], [-0.59, 5.53, 44.87], [2.45, 5.42, 43.99], [-0.7, 8.5, 44.06], [-1.23, 4.9, 44.1], [-10.52, 14.22, 44.04], [1.09, 2.64, 44.04], [-9.7, 13.38, 44.03], [-1.87, 4.28, 43.34], [-12.21, 12.34, 41.94], [-3.16, 6.1, 41.12], [0.05, 3.06, 41.23], [-8.81, 15.97, 41.17], [0.52, 6.65, 41.17], [-0.55, 7.11, 41.31], [1.59, 6.19, 41.03], [2.88, 3.03, 40.41], [-1.19, 4.71, 39.1], [1.64, 4.69, 38.29], [-1.36, 7.86, 38.4], [-1.94, 4.2, 38.34], [-11.25, 13.53, 38.34], [0.11, 1.56, 38.48], [-10.18, 13.07, 38.2], [-2.68, 3.69, 37.58], [-8.82, 15.72, 36.27], [-3.92, 5.34, 35.46], [-0.71, 2.31, 35.57], [-9.56, 15.22, 35.51], [-0.23, 5.9, 35.5], [-1.3, 6.36, 35.65], [0.83, 5.44, 35.36], [2.12, 2.28, 34.74], [-2.0, 4.11, 33.36], [0.97, 4.03, 32.62], [-2.2, 7.11, 32.66], [-2.65, 3.49, 32.6], [-11.95, 12.76, 32.65], [-0.35, 1.15, 32.67], [-11.11, 11.93, 32.63], [0.85, 7.01, 31.84], [-9.47, 15.11, 30.53], [-4.67, 4.74, 29.82], [-1.41, 1.48, 29.8], [-10.14, 14.34, 29.93], [-1.03, 5.13, 29.95], [-1.87, 5.96, 29.97], [-0.2, 4.3, 29.93], [-10.8, 13.57, 29.35], [-5.27, 7.07, 47.25], [-8.65, 13.05, 46.89], [-5.48, 9.91, 46.87], [-6.0, 6.33, 46.72], [-9.1, 9.42, 46.81], [-9.95, 10.24, 46.86], [-8.26, 8.6, 46.76], [-2.59, 9.73, 46.17], [-6.81, 11.74, 44.87], [-3.77, 11.64, 43.99], [-6.91, 14.71, 44.06], [-7.45, 11.12, 44.1], [-4.3, 8.01, 44.04], [-5.12, 8.85, 44.04], [-3.48, 7.17, 44.03], [-8.08, 10.49, 43.34], [-5.99, 6.12, 41.94], [-9.38, 12.31, 41.12], [-6.17, 9.28, 41.23], [-2.59, 9.76, 41.17], [-5.69, 12.87, 41.17], [-6.76, 13.33, 41.31], [-4.63, 12.41, 41.03], [-3.34, 9.25, 40.41], [-7.41, 10.92, 39.1], [-4.58, 10.9, 38.29], [-7.58, 14.08, 38.4], [-8.15, 10.41, 38.34], [-5.04, 7.31, 38.34], [-6.1, 7.77, 38.48], [-3.97, 6.85, 38.2], [-8.89, 9.91, 37.58], [-2.6, 9.51, 36.27], [-10.13, 11.56, 35.46], [-6.92, 8.52, 35.57], [-3.35, 9.0, 35.51], [-6.45, 12.11, 35.5], [-7.52, 12.57, 35.65], [-5.38, 11.65, 35.36], [-4.09, 8.49, 34.74], [-8.19, 10.34, 33.43], [-5.27, 10.29, 32.62], [-8.35, 13.26, 32.66], [-8.87, 9.7, 32.72], [-5.83, 6.65, 32.65], [-6.63, 7.51, 32.63], [-5.04, 5.79, 32.68], [-5.41, 13.2, 32.0], [-3.43, 9.16, 30.51], [-10.62, 10.8, 29.8], [-7.8, 8.02, 29.79], [-4.23, 8.47, 29.98], [-6.89, 11.8, 29.12], [-7.46, 11.32, 30.02], [-6.29, 12.31, 28.23], [-5.03, 7.79, 29.46]], "relaxed_positions_A": [[-6.22, 8.29, 6.51], [-8.28, 10.36, 8.1], [-8.28, 8.29, 9.29], [-6.21, 10.36, 9.29], [-6.21, 8.29, 10.49], [-8.29, 10.36, 11.98], [-6.21, 8.29, 14.01], [-8.29, 10.36, 15.5], [-8.29, 8.29, 16.7], [-6.21, 10.36, 16.7], [-6.21, 8.29, 17.89], [-8.29, 10.36, 19.39], [-6.21, 8.29, 21.41], [-8.3, 10.35, 23.01], [-4.15, 12.41, 24.17], [-6.22, 10.35, 24.18], [-6.19, 8.25, 25.3], [-8.34, 10.29, 26.86], [-6.22, 12.43, 6.51], [-8.28, 14.5, 8.1], [-8.28, 12.43, 9.29], [-10.35, 10.36, 9.29], [-6.21, 12.43, 10.49], [-8.29, 14.5, 11.98], [-6.21, 12.43, 14.01], [-8.29, 14.5, 15.5], [-8.29, 12.43, 16.7], [-10.36, 10.36, 16.7], [-6.21, 12.43, 17.89], [-8.29, 14.5, 19.39], [-6.21, 12.43, 21.41], [-8.26, 14.47, 22.94], [-8.3, 12.43, 24.19], [-6.23, 14.5, 24.18], [-6.24, 12.41, 25.46], [-8.41, 14.66, 26.91], [-2.07, 4.15, 6.51], [-4.14, 6.22, 8.1], [-4.14, 4.15, 9.29], [-2.07, 6.22, 9.29], [-2.07, 4.15, 10.49], [-4.14, 6.21, 11.98], [-2.07, 4.14, 14.01], [-4.14, 6.21, 15.5], [-4.14, 4.14, 16.7], [-2.07, 6.21, 16.7], [-2.07, 4.14, 17.89], [-4.14, 6.21, 19.39], [-2.07, 4.14, 21.41], [-4.15, 6.23, 22.86], [-4.14, 4.14, 24.03], [-2.06, 6.22, 24.04], [-2.07, 4.15, 25.21], [-4.07, 6.14, 26.78], [-2.07, 8.29, 6.51], [-4.14, 10.36, 8.1], [-4.14, 8.29, 9.29], [-6.21, 6.22, 9.29], [-2.07, 8.29, 10.49], [-4.14, 10.36, 11.98], [-2.07, 8.29, 14.01], [-4.14, 10.36, 15.5], [-4.14, 8.29, 16.7], [-6.21, 6.21, 16.7], [-2.07, 8.29, 17.89], [-4.14, 10.36, 19.39], [-2.07, 8.29, 21.41], [-4.17, 10.38, 22.93], [-4.14, 8.28, 24.09], [-6.21, 6.22, 24.08], [-2.05, 8.27, 25.23], [-3.99, 10.23, 26.91], [-10.36, 12.43, 6.51], [0.0, 2.07, 8.1], [-12.42, 12.43, 9.29], [-10.35, 14.5, 9.29], [-10.36, 12.43, 10.49], [0.0, 2.07, 11.98], [-10.36, 12.43, 14.01], [0.0, 2.07, 15.5], [0.0, 0.0, 16.7], [2.07, 2.07, 16.7], [-10.36, 12.43, 17.89], [0.0, 2.07, 19.39], [-10.36, 12.43, 21.41], [0.01, 2.07, 22.86], [0.0, 0.01, 24.08], [-10.36, 14.5, 24.09], [-10.39, 12.45, 25.31], [-0.07, 2.15, 26.77], [2.07, 4.15, 6.51], [0.0, 6.22, 8.1], [0.01, 4.15, 9.29], [-2.07, 2.07, 9.29], [2.07, 4.15, 10.49], [0.0, 6.21, 11.98], [2.07, 4.14, 14.01], [0.0, 6.21, 15.5], [0.0, 4.14, 16.7], [-2.07, 2.07, 16.7], [2.07, 4.14, 17.89], [0.0, 6.21, 19.39], [2.07, 4.14, 21.41], [0.0, 6.22, 22.82], [0.0, 4.16, 24.04], [-2.07, 2.08, 24.03], [2.05, 4.17, 25.23], [0.06, 6.28, 26.88], [-11.48, 13.28, 47.2], [-2.42, 6.84, 46.84], [0.75, 3.7, 46.82], [-12.21, 12.55, 46.67], [-2.88, 3.21, 46.75], [-3.72, 4.03, 46.81], [-2.04, 2.39, 46.71], [-8.8, 15.94, 46.12], [-0.58, 5.53, 44.82], [2.45, 5.43, 43.94], [-0.69, 8.5, 44.0], [-1.22, 4.9, 44.05], [-10.51, 14.22, 43.99], [1.1, 2.64, 43.99], [-9.69, 13.38, 43.98], [-1.86, 4.28, 43.29], [-12.2, 12.34, 41.89], [-3.15, 6.1, 41.07], [0.06, 3.06, 41.18], [-8.8, 15.97, 41.12], [0.53, 6.65, 41.12], [-0.54, 7.11, 41.26], [1.6, 6.19, 40.98], [2.89, 3.03, 40.36], [-1.18, 4.71, 39.05], [1.65, 4.69, 38.24], [-1.35, 7.86, 38.35], [-1.93, 4.2, 38.29], [-11.24, 13.53, 38.29], [0.12, 1.56, 38.43], [-10.17, 13.07, 38.14], [-2.67, 3.69, 37.52], [-8.81, 15.72, 36.22], [-3.91, 5.35, 35.41], [-0.7, 2.31, 35.51], [-9.55, 15.22, 35.46], [-0.23, 5.9, 35.45], [-1.29, 6.36, 35.59], [0.84, 5.44, 35.31], [2.13, 2.28, 34.69], [-1.98, 4.12, 33.34], [0.98, 4.03, 32.6], [-2.18, 7.13, 32.66], [-2.63, 3.5, 32.59], [-11.94, 12.76, 32.64], [-0.34, 1.16, 32.66], [-11.11, 11.93, 32.62], [0.85, 7.02, 31.83], [-9.44, 15.13, 30.54], [-4.66, 4.76, 29.85], [-1.39, 1.5, 29.84], [-10.14, 14.34, 30.0], [-1.04, 5.14, 29.96], [-1.87, 5.97, 29.98], [-0.21, 4.3, 29.92], [-10.82, 13.56, 29.46], [-5.27, 7.07, 47.2], [-8.64, 13.06, 46.84], [-5.47, 9.91, 46.82], [-5.99, 6.33, 46.67], [-9.09, 9.42, 46.75], [-9.94, 10.24, 46.81], [-8.25, 8.6, 46.71], [-2.58, 9.73, 46.12], [-6.8, 11.74, 44.82], [-3.76, 11.64, 43.94], [-6.9, 14.71, 44.0], [-7.44, 11.12, 44.05], [-4.29, 8.01, 43.99], [-5.12, 8.85, 43.99], [-3.47, 7.17, 43.98], [-8.07, 10.49, 43.29], [-5.98, 6.12, 41.89], [-9.37, 12.32, 41.07], [-6.16, 9.28, 41.18], [-2.58, 9.76, 41.12], [-5.69, 12.87, 41.12], [-6.75, 13.33, 41.26], [-4.62, 12.41, 40.98], [-3.33, 9.25, 40.36], [-7.4, 10.92, 39.05], [-4.57, 10.9, 38.24], [-7.57, 14.08, 38.35], [-8.14, 10.41, 38.29], [-5.03, 7.31, 38.29], [-6.1, 7.77, 38.43], [-3.96, 6.85, 38.14], [-8.88, 9.91, 37.52], [-2.59, 9.51, 36.22], [-10.12, 11.56, 35.41], [-6.91, 8.52, 35.51], [-3.34, 9.0, 35.46], [-6.44, 12.11, 35.45], [-7.51, 12.57, 35.59], [-5.37, 11.65, 35.31], [-4.08, 8.49, 34.69], [-8.2, 10.32, 33.41], [-5.3, 10.27, 32.61], [-8.36, 13.27, 32.67], [-8.88, 9.68, 32.7], [-5.84, 6.65, 32.65], [-6.65, 7.5, 32.64], [-5.02, 5.8, 32.66], [-5.42, 13.19, 31.99], [-3.42, 9.17, 30.53], [-10.62, 10.79, 29.82], [-7.81, 8.01, 29.81], [-4.23, 8.48, 30.02], [-6.86, 11.81, 29.12], [-7.4, 11.31, 30.02], [-6.3, 12.33, 28.21], [-5.04, 7.79, 29.53]], "largest_force_eV_per_A": 0.078}, "notes_on_the_results": {"warnings": ["The joined cell has rearranged, moving an atom of N in RbN₃ by 2.0 Å, and another search could end elsewhere.", "In the joined cell, through much of the slab of RbN₃, some distances between neighbours have changed by about 0.4 Å beyond any strain, so it may no longer have the structure that is named."]}, "run_times": ["structure search with the learned potential PET-MAD and D3 (220 atoms): 728 s on 16 vCPUs (AMD EPYC).", "r²SCAN+rVV10 potentials and edges of a bulk crystal in our DFT code, 2 runs (6 to 8 atoms): 7 to 14 s each on 16 vCPUs (AMD EPYC, Intel Xeon).", "HSE06 band edges of a bulk crystal in our DFT code, 2 runs (6 to 8 atoms): 6 to 7 s each on 16 vCPUs (AMD EPYC).", "r²SCAN+rVV10 relaxation of a slab in our DFT code, 3 runs (108 to 220 atoms): 112 to 1,250 s each on 16 vCPUs (Intel Xeon).", "r²SCAN+rVV10 single point of a slab in our DFT code, 3 runs (108 to 220 atoms): 109 to 500 s each on 16 vCPUs (Intel Xeon)."]}